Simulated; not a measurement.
{"formula": "LaPt2Al4Si", "space_group": "P4/nmm", "property": "Bader charges", "method": {"name": "r²SCAN, with Bader's analysis of the density", "program": "our DFT code", "known_error": "In our tests on over 100 crystals, our DFT code's and VASP's mean charges of an element differed by 0.01 e in the median, and by about 0.3 e at most, in perchlorates, where our DFT code's match a calculation with all the electrons."}, "notes": ["Sites are numbered by element in the order of the structure's list, and are given only where an element's atoms differ by 0.05 e or more.", "A Bader charge is not an oxidation state: in a salt it's usually smaller, and in an alloy it also counts how the atoms share the space.", "Our own script averages the atoms' charges, and gives any maximum of the density on a bond between two like atoms of a non-metal or metalloid to those atoms.", "Electrons between the atoms, as in an electride, count as an atom's unless the density has a maximum there.", "The values leave out spin–orbit coupling."], "values": {"mean_charges_e": {"La": 1.58, "Pt": -3.64, "Al": 1.84, "Si": -1.66}, "charges_of_unlike_sites_e": {"Pt1": -4.18, "Pt2": -3.1}, "mean_basin_volumes_Å3": {"La": 21.1, "Pt": 35.3, "Al": 7.6, "Si": 26.5}}, "structure": {"origin_choice": 2, "cell": {"a": 5.99, "c": 8.272}, "sites": [["La", "2a", 0.75, 0.25, 0], ["Pt", "2b", 0.75, 0.25, 0.5], ["Pt", "2c", 0.25, 0.25, 0.1461], ["Al", "8j", 0.0078, 0.0078, 0.3287], ["Si", "2c", 0.25, 0.25, 0.8548]], "relaxed_in": "r²SCAN", "starting_structure": "a guess, made by putting other elements into another crystal's structure, and relaxing or resizing it with learned potentials"}, "ground_state": {"method": "r²SCAN", "program": "our DFT code", "energy_above_hull_meV_per_atom": 0, "magnetic_order": "none"}, "run_times": {"this_property": ["Our DFT code, r²SCAN single point with Bader charges (16 atoms, 294 k-points): 48 s on 4 vCPUs (AMD EPYC)."]}}